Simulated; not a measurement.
{"property": "local vibrational modes of a defect", "host": "rock-salt MgO", "formula": "MgO", "defect": "B on a site of Mg paired with Na on a site of Mg", "symbol": "B_Mg–Na_Mg", "charge": "0", "space_group_of_the_host": "Fm-3m", "series": ["Local modes of B on a site of Mg paired with another defect, in rock-salt MgO", "Local modes of B_Mg–Na_Mg in rock-salt MgO, by charge", "Local modes of B_Mg–Na_Mg(0) across hosts"], "method": "Every value is calculated by DFT, and not measured, in the plane-wave PAW program VASP 6.6.1, and is in the meta-GGA r²SCAN unless it's under another method's name. The cell has 78 sites, on the lattice of r²SCAN in our DFT code, with one mean-value k-point, a cutoff of 500 eV and the PAW files B_GW, Mg, Na_pv and O_GW_new. Each run began with a rough one in PBEsol. The form and spin that it starts from were the lowest at this charge in HSE06, in a search of many sites, shapes and spins in our DFT code, on an earlier build, in which this charge is stable for some Fermi levels. That leaves out states whose carrier spreads into the host's bands. Such a search misses a lower form in about 4% of cases. r²SCAN relaxed that start, and moved each light atom (B#1 and Na#2) by ±0.02 Å along three axes. The other force constants began as the perfect supercell's in r²SCAN, with guessed springs for new bonds. Those that a local mode needs were then calculated, by further moves along it, until at least 95% of it lay along calculated moves. That analysis is by our own code. To compare methods, the screened hybrid HSE06 and the GGAs PBEsol and RPBE were each set to relax the defect in that cell, and to move it there along the highest of those modes, up to three (only the highest of a degenerate set), allowing for a small change in their shape. All keep that one lattice. Each method's own would change its values. There is no dispersion term, spin–orbit coupling, temperature or zero-point expansion of the lattice.", "lab_check": "For modes of heavier atoms, r²SCAN passed a check against 45 measured lines in semiconductors, with none in an oxide. It found no mode for one. Its harmonic values of the rest were 2.0% off on average and 9% at worst, and its changes between defects in one host were 8% off, with the right sign in 269 of the 270 that were over 3%. HSE06 was about 2% off, and PBEsol and RPBE 3 to 4% too low. Over both H and heavier atoms, 45 isotope shifts were 4.6% off. Most of the measured lines were read in abstracts, reviews and tables, and no mode in a gap of the host's bands was among them.", "known_error": "In 95 defects in oxides, nitrides and other crystals with wide gaps, a cell of about twice this size changed local modes by 0.5% on average and 2.6% at most, but for one that relaxed otherwise. A 2×2×2 k-mesh changed those of about 120 defects by 0.2% on average and 3% at most. Harder PAW files at 950 eV changed 115 defects' modes by 0.5% on average and 7% at most. Moving every atom changed three defects' by at most 0.2%. A mode near a band's edge can count as local in one cell and not in another, and one can be missed if it's weakly localised, above all in a gap, or if it lies mostly on a displaced neighbour. Under 1,000 cm⁻¹ HSE06's values, which come from its forces, are now and then rough. ", "definitions": "A local mode here lies outside the perfect crystal's phonon bands (over 1% above their top, or in a gap and 2.5% clear of them), and has at least 30% of its kinetic energy on the light atoms and their neighbours. The defect's other atoms may have modes of their own, which are given apart, and only where they were calculated and lie over 2% above the bands. The point group is that of the atoms within about 3 Å of the defect, to 0.05 Å. Modes that it makes degenerate are given as one, at their mean, since the cell's shape and its k-points can split them, and can lower the point group too. Wavenumbers are harmonic unless they're called anharmonic, and are for each element's commonest isotope. Whether a mode shows in infrared absorption or Raman scattering isn't calculated. A light atom's force constants and own wavenumbers are with every other atom held, along its three principal axes, and aren't lines of a spectrum. Its quartiles are those of the wavenumbers among which its kinetic energy along that axis is shared once all atoms move. Inside the host's bands these are rough, since they rest mostly on the perfect crystal's force constants, and are no sharp lines. A small v is a vacancy.", "structure_in_r²SCAN": {"shape": "One B lies 0.89 Å from a 6-fold site of Mg, with 3 O at 1.40 to 1.43 Å, 1 Na at 2.43 Å and 2 Mg at 2.43 to 2.44 Å. One Na lies on a 6-fold site of Mg, with 6 O at 2.14 to 2.24 Å and 1 B at 2.43 Å. Those two atoms are 2.43 Å apart.", "point_group": "Cs", "atoms_Å": {"B#1": "0.000 0.000 0.000", "Na#2": "-1.670 -1.675 0.550", "O#3": "0.509 -1.222 0.444", "O#4": "-1.221 0.511 0.446", "O#5": "0.433 0.434 -1.293", "O#6": "-3.807 -1.575 0.539", "O#7": "-1.589 -3.822 0.540", "O#8": "-1.597 -1.591 2.749", "O#9": "-1.583 -1.579 -1.686", "Mg#10": "0.500 -1.686 -1.680", "Mg#11": "-1.692 0.503 -1.679"}, "largest_force_left_eV/Å": 0.002}, "electrons_in_r²SCAN": {"net_spin_μB": 0, "least_gap_within_one_spin_at_the_k_point_eV": 6.04, "energies_of_other_net_spins_above_it_unrelaxed_eV": {"2 μB": 6.05}}, "top_of_the_host's_phonon_bands_in_r²SCAN": "703 cm⁻¹, from the force constants of a perfect cell of 160 sites. Those lack the long-range field of the longest longitudinal optical waves, which may lie higher, or in a gap. Without that field a gap among the optical bands can also close, and a mode in it then isn't listed.", "local_modes": [{"r²SCAN_wavenumber_cm⁻¹": 1188, "degeneracy": 1, "lies": "69% above the host's phonon bands", "shares_of_its_kinetic_energy": {"B#1": 0.75, "O#3": 0.11, "O#4": 0.11}, "moves_for_a_longest_of_1": {"B#1": "-0.71 0.71 0.00", "O#3": "0.15 -0.27 0.09", "O#4": "0.27 -0.15 -0.09", "O#5": "0.05 -0.05 0.00"}, "changes_of_bonds_with_those_moves": {"B#1–O#3": 1.19, "B#1–O#4": -1.19, "B#1–Mg#10": 0.67, "B#1–Mg#11": -0.67}, "direction_of_B#1's_move": "0° from a ⟨110⟩ direction", "isotopes_in_r²SCAN": [{"change": "¹⁰B in place of ¹¹B at B#1", "wavenumber_cm⁻¹": 1232, "shift_cm⁻¹": 43.7}], "by_method_cm⁻¹": {"r²SCAN": 1188, "HSE06": 1218, "PBEsol": 1175, "RPBE": 1163, "r²SCAN on a shifted 2×2×2 k-mesh": 1190}, "methods'_range_as_%_of_their_mean": 4.6}, {"r²SCAN_wavenumber_cm⁻¹": 1093, "degeneracy": 1, "lies": "56% above the host's phonon bands", "shares_of_its_kinetic_energy": {"B#1": 0.73, "O#5": 0.1, "O#3": 0.07, "O#4": 0.07}, "moves_for_a_longest_of_1": {"B#1": "-0.39 -0.39 0.83", "O#3": "-0.04 0.20 -0.15", "O#4": "0.20 -0.04 -0.15", "O#5": "0.11 0.11 -0.26", "Mg#10": "0.00 -0.05 0.01", "Mg#11": "-0.05 0.00 0.01"}, "changes_of_bonds_with_those_moves": {"B#1–O#3": -0.71, "B#1–O#4": -0.71, "B#1–O#5": 1.29, "B#1–Na#2": -0.75, "B#1–Mg#10": 0.41, "B#1–Mg#11": 0.41}, "direction_of_B#1's_move": "21° from a ⟨111⟩ direction", "isotopes_in_r²SCAN": [{"change": "¹⁰B in place of ¹¹B at B#1", "wavenumber_cm⁻¹": 1132, "shift_cm⁻¹": 39.2}], "by_method_cm⁻¹": {"r²SCAN": 1093, "HSE06": 1129, "PBEsol": 1084, "RPBE": 1072, "r²SCAN on a shifted 2×2×2 k-mesh": 1095}, "methods'_range_as_%_of_their_mean": 5.2}, {"r²SCAN_wavenumber_cm⁻¹": 852, "degeneracy": 1, "lies": "21% above the host's phonon bands", "motion": "It's mostly a motion of other atoms, with under a tenth of its kinetic energy on B#1 and Na#2.", "shares_of_its_kinetic_energy": {"O#5": 0.34, "O#3": 0.3, "O#4": 0.3, "B#1": 0.04}, "moves_for_a_longest_of_1": {"B#1": "0.12 0.12 0.35", "O#3": "0.40 -0.79 0.30", "O#4": "-0.79 0.40 0.30", "O#5": "0.33 0.33 -0.88", "O#9": "-0.03 -0.02 -0.05"}, "changes_of_bonds_with_those_moves": {"B#1–O#3": 0.88, "B#1–O#4": 0.88, "B#1–O#5": 1.24, "B#1–Mg#10": 0.27, "B#1–Mg#11": 0.27, "Na#2–O#3": 0.21, "Na#2–O#4": 0.22}, "isotopes_in_r²SCAN": [{"change": "¹⁰B in place of ¹¹B at B#1", "wavenumber_cm⁻¹": 854, "shift_cm⁻¹": 1.8}], "by_method_cm⁻¹": {"r²SCAN": 852, "HSE06": 872, "PBEsol": 835, "RPBE": 833, "r²SCAN on a shifted 2×2×2 k-mesh": 852}, "methods'_range_as_%_of_their_mean": 4.6}, {"r²SCAN_wavenumber_cm⁻¹": 759, "degeneracy": 1, "lies": "8% above the host's phonon bands", "shares_of_its_kinetic_energy": {"B#1": 0.58, "O#3": 0.08, "O#4": 0.08, "O#5": 0.08}, "moves_for_a_longest_of_1": {"B#1": "0.60 0.59 0.54", "Na#2": "-0.03 -0.03 0.04", "O#3": "-0.24 -0.09 -0.18", "O#4": "-0.09 -0.24 -0.18", "O#5": "-0.22 -0.21 -0.06", "O#6": "0.09 0.00 -0.01", "O#7": "0.00 0.06 -0.01", "O#8": "-0.02 -0.01 -0.06", "O#9": "0.06 0.06 0.10", "Mg#10": "0.07 -0.06 -0.06", "Mg#11": "-0.06 0.07 -0.06"}, "changes_of_bonds_with_those_moves": {"B#1–Na#2": 0.75, "B#1–Mg#10": 0.76, "B#1–Mg#11": 0.76, "Na#2–O#6": -0.12, "Na#2–O#3": -0.2, "Na#2–O#4": -0.21}, "direction_of_B#1's_move": "3° from a ⟨111⟩ direction", "isotopes_in_r²SCAN": [{"change": "¹⁰B in place of ¹¹B at B#1", "wavenumber_cm⁻¹": 781, "shift_cm⁻¹": 21.7}]}], "light_atoms_in_r²SCAN": [{"atom": "B#1", "neighbours_Å": {"O#3": 1.397, "O#4": 1.397, "O#5": 1.431, "Na#2": 2.428, "Mg#10": 2.432, "Mg#11": 2.436}, "principal_axes": [{"axis": "0.71 -0.71 0.00", "force_constant_eV/Å²": 44.4, "own_wavenumber_cm⁻¹": 1047, "quartiles_cm⁻¹": [690, 1190, 1190]}, {"axis": "0.38 0.38 -0.84", "force_constant_eV/Å²": 37.1, "own_wavenumber_cm⁻¹": 957, "quartiles_cm⁻¹": [650, 1090, 1090]}, {"axis": "-0.60 -0.59 -0.54", "force_constant_eV/Å²": 17.2, "own_wavenumber_cm⁻¹": 652, "quartiles_cm⁻¹": [500, 760, 760]}]}, {"atom": "Na#2", "neighbours_Å": {"O#6": 2.14, "O#7": 2.149, "O#8": 2.202, "O#3": 2.228, "O#4": 2.234, "O#9": 2.24, "B#1": 2.428}, "principal_axes": [{"axis": "-0.73 -0.66 0.18", "force_constant_eV/Å²": 13.0, "own_wavenumber_cm⁻¹": 393, "quartiles_cm⁻¹": [310, 380, 450]}, {"axis": "-0.67 0.74 -0.01", "force_constant_eV/Å²": 9.87, "own_wavenumber_cm⁻¹": 342, "quartiles_cm⁻¹": [250, 290, 360]}, {"axis": "0.13 0.12 0.98", "force_constant_eV/Å²": 8.85, "own_wavenumber_cm⁻¹": 323, "quartiles_cm⁻¹": [260, 280, 360]}]}], "bonds_by_method_Å": {"mean from B#1 to O#3, O#4 and O#5": {"r²SCAN": 1.408, "HSE06": 1.402, "PBEsol": 1.413, "RPBE": 1.418, "r²SCAN on a shifted 2×2×2 k-mesh": 1.408}, "mean from Na#2 to O#6, O#7 and O#8": {"r²SCAN": 2.163, "HSE06": 2.165, "PBEsol": 2.163, "RPBE": 2.161, "r²SCAN on a shifted 2×2×2 k-mesh": 2.163}}, "host_crystal": {"primitive_cell_Å": ["2.1019 -2.1019 0.0000", "-2.1019 0.0000 -2.1019", "2.1019 2.1019 0.0000"], "supercell_matrices": {"78 sites": [[-1, 3, 1], [1, 3, 4], [4, 3, 2]]}}, "run_times": ["r²SCAN relaxation, force constants and local modes, in VASP, in the small cell (78 atoms): 1,517 s on 16 vCPUs (AMD EPYC).", "HSE06 relaxation and displacements, in VASP, in the small cell (78 atoms): 1,047 s on 32 vCPUs (AMD EPYC).", "PBEsol relaxation and displacements, in VASP, in the small cell (78 atoms): 185 s on 16 vCPUs (AMD EPYC).", "RPBE relaxation and displacements, in VASP, in the small cell (78 atoms): 267 s on 16 vCPUs (Intel Xeon).", "r²SCAN relaxation and displacements, in VASP, in the small cell, on a 2×2×2 k-mesh (78 atoms): 1,598 s on 16 vCPUs (AMD EPYC).", "r²SCAN single point at another spin, in VASP, in the small cell (78 atoms): 128 s on 16 vCPUs (AMD EPYC)."]}